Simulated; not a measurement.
{"subject": "Diffusion of Zr along the (10-12)[1-210] symmetric tilt boundary of Ru (hcp)", "series": ["Solutes and the host's own atoms diffusing along the (10-12)[1-210] symmetric tilt boundary of Ru (hcp), in which the moving element changes", "Diffusion of Zr along grain boundaries of Ru (hcp), in which the boundary changes", "Diffusion of Zr along the (10-12)[1-210] symmetric tilt boundary of metals, in which the host changes"], "method": "Plane-wave PAW r²SCAN, at a cutoff of 450 eV, with no spin–orbit coupling, zero-point energy, tunnelling or entropy. The periodic cell has 128 sites and one defect, 8.3 Å from its images. Its size is fixed, as are the atoms at its second boundary, 12.7 Å away. The perfect crystal's cell has 96 sites, and meshes that are about as dense. A learned potential proposed the defect's forms and the hops between them, some of several atoms at once, within about 4.5 Å of the boundary. An optimiser of ours then relaxed on r²SCAN's forces the forms that might be lowest, and the forms and saddles of the lowest routes, aiming at 0.03 eV/Å, on 6 k-points and with a Gaussian smearing of 0.25 eV. Those runs had no spin. It passed by those of the host's hops that the potential, corrected by the case's DFT results, put about 0.3 eV or more under their route's top. Hops in which atoms pass from site to site in a ring round the cell were left out. Each relaxed hop was traced from end to end, in steps that move no atom by more than about 1 Å, so a short one may have no points but its ends and its top. No frequencies were calculated. Each energy is a single point on 36 k-points, with a search for lower electronic states, extrapolated from a smearing of 0.15 eV. There the program solves a few k-points and interpolates to the rest, and the search's trials take a coarser mesh. The other methods are such single points on r²SCAN's deciding structures, on 36 k-points, scaled to their own volume of Ru: PBEsol (360 eV, lengths × 0.9954) and RPBE (360 eV, lengths × 1.0116). Lengths, charges and moments are r²SCAN's. A route is a chain of hops that carries Zr on without end, at least partly along the named direction, and its migration barrier is its highest point over that defect's lowest form. A guest and its vacancy or extra atom travel together, within about half the cell's width, so routes on which they part are left out. Each activation energy counts from the lowest state in its own cell, so where the boundary binds the mover it can have a higher one than the crystal and still carry more. An activation energy adds the cost of forming that defect from the lowest state of Zr in the same cell, with the host's atoms taken from or given to the perfect crystal.", "known_errors": "In random cases without a gap, a second search, twice as hard and on another potential, changed the easiest direction's value by 0.03 eV on average (2% of the mean value), and by over 0.1 eV in 4 of 32, and the other direction's by 0.02 eV on average (1% of the mean value), and by over 0.1 eV in 3 of 32. In tests, mostly of metals' grain boundaries, a new search in a cell of about twice the area changed the easiest direction's value by 0.15 eV on average (8% of the mean value), and by over 0.1 eV in 7 of 12, and the other direction's by 0.13 eV on average (6% of the mean value), and by over 0.1 eV in 3 of 11. One ordered boundary or interface at 0 K isn't a real one, which is more disordered and has many routes.", "lab_check": "This sort missed its lab check, of activation energies in metals. Differences between guests in one metal were off by 0.41 eV, or 148% of their measured size. Differences between metals' self-diffusion were off by 0.50 eV, or 54% of their measured size. Most guests' measurements are of the triple product, which includes segregation, and were compared with the route's top over the guest in the perfect crystal. The median of three of our higher-energy boundaries stood for a polycrystal. Each was taken in its easiest direction, though a real polycrystal needs the harder ones too.", "clean_boundary": {"method": "r²SCAN", "crystal": "hcp", "disorientation_deg": 84.59, "energy_J_m2": 0.97, "excess_volume_A": 0.09, "work_of_separation_J_m2": 5.69, "roomiest_hole_radius_A": 1.89, "roomiest_hole_radius_in_the_bulk_A": 1.89, "repeat_in_coincidence_cells": 1, "found_by": "A search of 2,447 trials on interatomic potentials, ranked by the learned PET-MAD, varied the grains' slide, the boundary's number of atoms and its repeat, at the crystal's composition. r²SCAN relaxed the lowest candidates, and this is the lowest of those that ended soundly, or the simplest that ties with it."}, "in_the_perfect_crystal": [{"defect": "Zr on a site", "searched": {"PET-MAD": {"starts": 5, "forms": 1}, "r²SCAN": {"forms": 1}}, "forms": [{"form": "A", "Zr": {"neighbours_A": {"Ru": [2.71, 2.71, 2.71, 2.71, 2.71, 2.71, 2.76, 2.76, 2.76, 2.77, 2.77, 2.77]}, "next_atom_beyond_those_A": 3.77, "Voronoi_volume_A3": 14.5, "from_the_nearest_Ru_site_A": 0.0, "Bader_charge_e": 1.58}, "over_the_lowest_form_eV": {"r²SCAN": 0.0}}], "lowest_form_over_the_lowest_state_of_Zr_here_eV": {"r²SCAN": 0.0, "PBEsol": 0.0, "RPBE": 0.0}}, {"defect": "Zr in place of Ru, with one Ru vacancy", "searched": {"PET-MAD": {"starts": 40, "forms": 10, "paths": 38}, "r²SCAN": {"forms": 4, "paths": 3}}, "forms": [{"form": "A", "Zr": {"neighbours_A": {"Ru": [2.63, 2.63, 2.66, 2.66, 2.77, 2.77, 2.81, 2.89, 2.89, 2.89, 2.89]}, "next_atom_beyond_those_A": 3.56, "Voronoi_volume_A3": 16.4, "from_the_nearest_Ru_site_A": 0.29, "Bader_charge_e": 1.59}, "emptiest_Ru_site_before_it_was_emptied": {"neighbours_A": {"Ru": [2.64, 2.64, 2.64, 2.64, 2.64, 2.64, 2.7, 2.7, 2.7, 2.7, 2.7, 2.7]}, "next_atom_beyond_those_A": 3.78, "Voronoi_volume_A3": 13.5}, "nearest_atom_to_that_site_now_A": 2.35, "Zr_to_that_A": 2.35, "over_the_lowest_form_eV": {"r²SCAN": 0.0}}, {"form": "B", "Zr": {"neighbours_A": {"Ru": [2.65, 2.65, 2.68, 2.7, 2.72, 2.72, 2.81, 2.81, 2.86, 2.86, 2.99]}, "next_atom_beyond_those_A": 3.56, "Voronoi_volume_A3": 16.2, "from_the_nearest_Ru_site_A": 0.24, "Bader_charge_e": 1.58}, "emptiest_Ru_site_before_it_was_emptied": {"neighbours_A": {"Ru": [2.64, 2.64, 2.64, 2.64, 2.64, 2.64, 2.7, 2.7, 2.7, 2.7, 2.7, 2.7]}, "next_atom_beyond_those_A": 3.78, "Voronoi_volume_A3": 13.5}, "nearest_atom_to_that_site_now_A": 2.46, "Zr_to_that_A": 2.46, "over_the_lowest_form_eV": {"r²SCAN": 0.1}}, {"form": "C", "Zr": {"neighbours_A": {"Ru": [2.71, 2.71, 2.71, 2.71, 2.71, 2.72, 2.76, 2.76, 2.77, 2.77, 2.77, 2.77]}, "next_atom_beyond_those_A": 3.77, "Voronoi_volume_A3": 14.5, "from_the_nearest_Ru_site_A": 0.01, "Bader_charge_e": 1.57}, "emptiest_Ru_site_before_it_was_emptied": {"neighbours_A": {"Ru": [2.64, 2.64, 2.64, 2.64, 2.64, 2.64, 2.7, 2.7, 2.7, 2.7, 2.7, 2.7]}, "next_atom_beyond_those_A": 3.78, "Voronoi_volume_A3": 13.5}, "nearest_atom_to_that_site_now_A": 2.61, "Zr_to_that_A": 4.68, "over_the_lowest_form_eV": {"r²SCAN": 0.42}}], "lowest_form_over_the_lowest_state_of_Zr_here_eV": {"r²SCAN": 2.4, "PBEsol": 2.6, "RPBE": 2.27}, "main_hops": [{"hop": 1, "between_forms": ["B", "B"], "atoms_that_move_A": [["Zr", 2.22]], "Zr_at_the_top": {"neighbours_A": {"Ru": [2.48, 2.5, 2.51, 2.54, 2.94, 2.94, 2.94, 2.94]}, "next_atom_beyond_those_A": 3.5, "Voronoi_volume_A3": 17.7, "Bader_charge_e": 1.56}, "top_over_its_two_ends_eV": {"r²SCAN": [0.84, 0.84]}, "top_over_the_lowest_form_eV": {"r²SCAN": 0.94}}, {"hop": 2, "between_forms": ["B", "one that isn't listed"], "atoms_that_move_A": [["Ru", 2.63]], "Ru_at_the_top": {"neighbours_A": {"Ru": [2.4, 2.45, 2.45, 2.55, 2.8, 2.8, 2.89, 2.89]}, "next_atom_beyond_those_A": 3.32, "Voronoi_volume_A3": 16.8, "Bader_charge_e": 0.03}, "top_over_the_lowest_form_eV": {"r²SCAN": 2.29}}, {"hop": 3, "between_forms": ["B", "C"], "atoms_that_move_A": [["Ru", 2.6]], "Ru_at_the_top": {"neighbours_A": {"Ru": [2.39, 2.44, 2.44, 2.56, 2.81, 2.81, 2.82, 2.82]}, "next_atom_beyond_those_A": 3.44, "Voronoi_volume_A3": 16.7, "Bader_charge_e": 0.03}, "top_over_its_two_ends_eV": {"r²SCAN": [2.26, 1.94]}, "top_over_the_lowest_form_eV": {"r²SCAN": 2.35}}], "lowest_route_in_any_direction": {"hops_in_a_repeat": 6, "repeat_A": 2.7, "highest_hop": 3, "migration_barrier_eV": {"r²SCAN": 2.35, "PBEsol": 2.42, "RPBE": 2.16}}}, {"defect": "Zr as an interstitial, or on a site beside an interstitial Ru atom", "not_calculated": "The learned potential put this defect's forms, and any routes that it found, over 1 eV above another's."}], "at_the_boundary": [{"defect": "Zr on a site", "searched": {"PET-MAD": {"starts": 22, "forms": 6}, "r²SCAN": {"forms": 1}}, "forms": [{"form": "A", "Zr": {"height_A": 0.0, "neighbours_A": {"Ru": [2.63, 2.73, 2.73, 2.79, 2.8, 2.8, 2.8, 2.95, 2.96, 2.96, 2.96, 2.98, 2.98]}, "next_atom_beyond_those_A": 3.72, "Voronoi_volume_A3": 15.8, "from_the_nearest_Ru_site_A": 0.02, "Bader_charge_e": 1.62}, "over_the_lowest_form_eV": {"r²SCAN": 0.0}}], "lowest_form_over_the_lowest_state_of_Zr_here_eV": {"r²SCAN": 0.0, "PBEsol": 0.0, "RPBE": 0.0}}, {"defect": "Zr in place of Ru, with one Ru vacancy", "searched": {"PET-MAD": {"starts": 122, "forms": 103, "paths": 423}, "r²SCAN": {"forms": 22, "paths": 19, "further_tops_looked_at": 7}}, "forms": [{"form": "A", "Zr": {"height_A": 0.0, "neighbours_A": {"Ru": [2.73, 2.73, 2.81, 2.81, 2.81, 2.81, 2.89, 2.89, 2.89, 2.89, 2.98, 2.98]}, "next_atom_beyond_those_A": 3.59, "Voronoi_volume_A3": 16.8, "from_the_nearest_Ru_site_A": 0.21, "Bader_charge_e": 1.63}, "emptiest_Ru_site_before_it_was_emptied": {"height_A": 0.0, "neighbours_A": {"Ru": [2.53, 2.53, 2.53, 2.53, 2.59, 2.64, 2.64, 2.64, 2.64, 2.7, 2.7]}, "next_atom_beyond_those_A": 3.55, "Voronoi_volume_A3": 12.9}, "nearest_atom_to_that_site_now_A": 2.38, "Zr_to_that_A": 2.38, "over_the_lowest_form_eV": {"r²SCAN": 0.0}}, {"form": "B", "Zr": {"height_A": 0.0, "neighbours_A": {"Ru": [2.64, 2.74, 2.75, 2.79, 2.79, 2.81, 2.81, 2.92, 2.92, 2.94, 2.95, 2.96, 2.96]}, "next_atom_beyond_those_A": 3.73, "Voronoi_volume_A3": 15.7, "from_the_nearest_Ru_site_A": 0.02, "Bader_charge_e": 1.61}, "emptiest_Ru_site_before_it_was_emptied": {"height_A": 0.0, "neighbours_A": {"Ru": [2.53, 2.53, 2.53, 2.53, 2.59, 2.64, 2.64, 2.64, 2.64, 2.7, 2.7]}, "next_atom_beyond_those_A": 3.55, "Voronoi_volume_A3": 12.9}, "nearest_atom_to_that_site_now_A": 2.42, "Zr_to_that_A": 3.73, "over_the_lowest_form_eV": {"r²SCAN": 0.45}}, {"form": "C", "Zr": {"height_A": 0.07, "neighbours_A": {"Ru": [2.6, 2.72, 2.74, 2.76, 2.82, 2.83, 2.88, 2.91, 2.92, 2.94, 2.97, 3.01]}, "next_atom_beyond_those_A": 3.55, "Voronoi_volume_A3": 16.6, "from_the_nearest_Ru_site_A": 0.11, "Bader_charge_e": 1.61}, "emptiest_Ru_site_before_it_was_emptied": {"height_A": 1.95, "neighbours_A": {"Ru": [2.53, 2.53, 2.59, 2.6, 2.6, 2.67, 2.67, 2.7, 2.7, 2.81, 2.93, 2.93]}, "next_atom_beyond_those_A": 3.66, "Voronoi_volume_A3": 13.6}, "nearest_atom_to_that_site_now_A": 2.36, "Zr_to_that_A": 2.82, "over_the_lowest_form_eV": {"r²SCAN": 0.85}}, {"form": "D", "Zr": {"height_A": 0.0, "neighbours_A": {"Ru": [2.66, 2.72, 2.72, 2.87, 2.87, 2.91, 2.91, 2.96, 2.97, 2.98, 3.08, 3.08]}, "next_atom_beyond_those_A": 3.48, "Voronoi_volume_A3": 18.2, "from_the_nearest_Ru_site_A": 0.25, "Bader_charge_e": 1.64}, "emptiest_Ru_site_before_it_was_emptied": {"height_A": 0.0, "neighbours_A": {"Ru": [2.59, 2.67, 2.67, 2.67, 2.67, 2.7, 2.7, 2.93, 2.93, 2.93, 2.93, 2.94, 2.94]}, "next_atom_beyond_those_A": 3.74, "Voronoi_volume_A3": 14.8}, "nearest_atom_to_that_site_now_A": 2.45, "Zr_to_that_A": 2.45, "over_the_lowest_form_eV": {"r²SCAN": 0.94}}, {"form": "E", "Zr": {"height_A": 1.81, "neighbours_A": {"Ru": [2.55, 2.6, 2.62, 2.63, 2.74, 2.76, 2.8, 2.86, 2.89, 2.93, 3.04, 3.35]}, "next_atom_beyond_those_A": 3.77, "Voronoi_volume_A3": 15.9, "from_the_nearest_Ru_site_A": 0.25, "Bader_charge_e": 1.54}, "emptiest_Ru_site_before_it_was_emptied": {"height_A": 0.0, "neighbours_A": {"Ru": [2.59, 2.67, 2.67, 2.67, 2.67, 2.7, 2.7, 2.93, 2.93, 2.93, 2.93, 2.94, 2.94]}, "next_atom_beyond_those_A": 3.74, "Voronoi_volume_A3": 14.8}, "nearest_atom_to_that_site_now_A": 2.58, "Zr_to_that_A": 2.69, "over_the_lowest_form_eV": {"r²SCAN": 2.1}}, {"form": "F", "Zr": {"height_A": 1.89, "neighbours_A": {"Ru": [2.58, 2.59, 2.64, 2.65, 2.7, 2.76, 2.76, 2.79, 2.82, 2.93, 2.95, 2.98]}, "next_atom_beyond_those_A": 3.51, "Voronoi_volume_A3": 14.7, "from_the_nearest_Ru_site_A": 0.1, "Bader_charge_e": 1.55}, "emptiest_Ru_site_before_it_was_emptied": {"height_A": 0.0, "neighbours_A": {"Ru": [2.59, 2.67, 2.67, 2.67, 2.67, 2.7, 2.7, 2.93, 2.93, 2.93, 2.93, 2.94, 2.94]}, "next_atom_beyond_those_A": 3.74, "Voronoi_volume_A3": 14.8}, "nearest_atom_to_that_site_now_A": 2.52, "Zr_to_that_A": 4.76, "over_the_lowest_form_eV": {"r²SCAN": 2.17}}], "lowest_form_over_the_lowest_state_of_Zr_here_eV": {"r²SCAN": 1.22, "PBEsol": 1.36, "RPBE": 1.18}, "main_hops": [{"hop": 1, "between_forms": ["D", "D"], "atoms_that_move_A": [["Zr", 2.2]], "Zr_at_the_top": {"height_A": 0.0, "neighbours_A": {"Ru": [2.59, 2.59, 2.68, 2.68, 2.85, 2.86]}, "next_atom_beyond_those_A": 3.24, "Voronoi_volume_A3": 19.6, "Bader_charge_e": 1.64}, "top_over_its_two_ends_eV": {"r²SCAN": [0.45, 0.45]}, "top_over_the_lowest_form_eV": {"r²SCAN": 1.4}}, {"hop": 2, "between_forms": ["B", "D"], "atoms_that_move_A": [["Ru", 2.36]], "Ru_at_the_top": {"height_A": 0.0, "neighbours_A": {"Ru": [2.43, 2.44, 2.51, 2.51]}, "next_atom_beyond_those_A": 2.82, "Voronoi_volume_A3": 17.5, "Bader_charge_e": -0.03, "moment_muB": 0.51}, "top_over_its_two_ends_eV": {"r²SCAN": [1.97, 1.47]}, "top_over_the_lowest_form_eV": {"r²SCAN": 2.42}}, {"hop": 3, "between_forms": ["A", "C"], "atoms_that_move_A": [["Ru", 2.4]], "Ru_at_the_top": {"height_A": 1.0, "neighbours_A": {"Ru": [2.4, 2.44, 2.44, 2.75, 2.84, 3.02], "Zr": [2.6]}, "next_atom_beyond_those_A": 3.16, "Voronoi_volume_A3": 16.8, "Bader_charge_e": -0.15}, "top_over_its_two_ends_eV": {"r²SCAN": [2.44, 1.59]}, "top_over_the_lowest_form_eV": {"r²SCAN": 2.44}}, {"hop": 4, "between_forms": ["C", "E"], "atoms_that_move_A": [["Zr", 2.58]], "Zr_at_the_top": {"height_A": 1.14, "neighbours_A": {"Ru": [2.45, 2.51, 2.54, 2.72, 2.77, 2.79, 2.79]}, "next_atom_beyond_those_A": 3.24, "Voronoi_volume_A3": 18.1, "Bader_charge_e": 1.56}, "top_over_its_two_ends_eV": {"r²SCAN": [1.97, 0.72]}, "top_over_the_lowest_form_eV": {"r²SCAN": 2.81}}, {"hop": 5, "between_forms": ["one that isn't listed", "one that isn't listed"], "atoms_that_move_A": [["Ru", 2.48]], "Ru_at_the_top": {"height_A": 0.66, "neighbours_A": {"Ru": [2.41, 2.43, 2.49, 2.54, 2.84, 2.86, 2.96], "Zr": [2.77]}, "next_atom_beyond_those_A": 3.17, "Voronoi_volume_A3": 16.5, "Bader_charge_e": -0.06}, "top_over_the_lowest_form_eV": {"r²SCAN": 3.3}}, {"hop": 6, "between_forms": ["one that isn't listed", "one that isn't listed"], "atoms_that_move_A": [["Ru", 2.3]], "Ru_at_the_top": {"height_A": 0.8, "neighbours_A": {"Ru": [2.38, 2.41, 2.45, 2.53, 2.77, 2.98]}, "next_atom_beyond_those_A": 3.0, "Voronoi_volume_A3": 16.4, "Bader_charge_e": 0.04}, "top_over_the_lowest_form_eV": {"r²SCAN": 3.32}}, {"hop": 7, "between_forms": ["one that isn't listed", "F"], "atoms_that_move_A": [["Ru", 2.97]], "Ru_at_the_top": {"height_A": 0.93, "neighbours_A": {"Ru": [2.4, 2.41, 2.49, 2.6, 2.73, 2.83, 2.85]}, "next_atom_beyond_those_A": 3.13, "Voronoi_volume_A3": 17.4, "Bader_charge_e": 0.0}, "top_over_the_lowest_form_eV": {"r²SCAN": 3.36}}, {"hop": 8, "between_forms": ["E", "F"], "atoms_that_move_A": [["Ru", 2.58]], "Ru_at_the_top": {"height_A": 0.02, "neighbours_A": {"Ru": [2.56, 2.59, 2.6, 2.6, 2.62, 2.7]}, "next_atom_beyond_those_A": 3.19, "Voronoi_volume_A3": 18.7, "Bader_charge_e": 0.12, "moment_muB": 0.96}, "top_over_its_two_ends_eV": {"r²SCAN": [1.26, 1.19]}, "top_over_the_lowest_form_eV": {"r²SCAN": 3.36}}], "lowest_route_along_[1-210]": {"hops_in_a_repeat": 7, "repeat_A": {"[1-210]": 2.7, "[10-1-1]": 0.0}, "highest_hop": 3, "migration_barrier_eV": {"r²SCAN": 2.44, "PBEsol": 2.52, "RPBE": 2.24}}, "lowest_route_along_[10-1-1]": {"hops_in_a_repeat": 20, "repeat_A": {"[1-210]": 0.0, "[10-1-1]": 6.33}, "highest_hop": 8, "migration_barrier_eV": {"r²SCAN": 3.36, "PBEsol": 3.54, "RPBE": 3.12}}}, {"defect": "Zr as an interstitial, or on a site beside an interstitial Ru atom", "not_calculated": "The learned potential put this defect's forms, and any routes that it found, over 1 eV above another's."}], "result": {"in the perfect crystal": {"carried_in_r²SCAN_by": "Zr in place of Ru, with one Ru vacancy", "activation_energy_eV": {"r²SCAN": 4.75, "PBEsol": 5.02, "RPBE": 4.43}}, "along [1-210]": {"carried_in_r²SCAN_by": "Zr in place of Ru, with one Ru vacancy", "activation_energy_eV": {"r²SCAN": 3.66, "PBEsol": 3.88, "RPBE": 3.42}}, "along [10-1-1]": {"carried_in_r²SCAN_by": "Zr in place of Ru, with one Ru vacancy", "activation_energy_eV": {"r²SCAN": 4.57, "PBEsol": 4.9, "RPBE": 4.3}}, "segregation_energy_eV_negative_if_bound": {"r²SCAN": -1.01, "PBEsol": -1.05, "RPBE": -0.94}, "easiest_top_over_the_lowest_state_in_the_perfect_crystal_eV": {"r²SCAN": 2.65, "PBEsol": 2.83, "RPBE": 2.48}, "easiest_direction_less_the_perfect_crystal_eV": {"r²SCAN": -1.09, "PBEsol": -1.14, "RPBE": -1.01}, "agreement": "The methods agree on the sign. In r²SCAN, PBEsol and RPBE the activation energy is lower along the boundary. They span 0.13 eV, or 11% of the largest.", "with_the_segregation_energy_counted": {"about": "That difference plus the segregation energy is the change in the activation energy of the flux of Zr, while it's dilute and in equilibrium with the perfect crystal. A strongly bound one soon fills its sites, and then gains less.", "easiest_direction_less_the_perfect_crystal_eV": {"r²SCAN": -2.1, "PBEsol": -2.19, "RPBE": -1.95}, "agreement": "The methods agree on the sign. In r²SCAN, PBEsol and RPBE that flux has a lower activation energy along the boundary. They span 0.24 eV, or 11% of the largest."}, "log10_rates": {"about": "The common logarithm of (kT/h) exp(−E/kT), per second, with that activation energy as E. The prefactor is assumed, and entropies and correlation are left out, so it may be off by a few powers of ten.", "at_100_C": {"easiest direction": {"r²SCAN": -36.5, "PBEsol": -39.5, "RPBE": -33.3, "spread": 6.2}, "perfect crystal": {"r²SCAN": -51.3, "PBEsol": -54.9, "RPBE": -46.9, "spread": 8.0}}, "at_400_C": {"easiest direction": {"r²SCAN": -14.3, "PBEsol": -15.9, "RPBE": -12.5, "spread": 3.4}, "perfect crystal": {"r²SCAN": -22.4, "PBEsol": -24.4, "RPBE": -20.0, "spread": 4.4}}}}, "structures": {"of": "Zr in place of Ru, with one Ru vacancy, at the boundary, relaxed in r²SCAN", "cell_A": [[5.4082, 6.3328, 0.0], [-5.4082, 6.3328, 0.0], [0.0, 0.0, 25.3881]], "boundary_at_z_A": 12.69, "symbols": "Ru Ru Ru Ru Ru Ru Ru Ru Ru Ru Ru Ru Ru Ru Ru Ru Ru Ru Ru Ru Ru Ru Ru Ru Ru Ru Ru Ru Ru Ru Ru Ru Ru Ru Ru Ru Ru Ru Ru Ru Ru Ru Ru Ru Ru Ru Ru Ru Ru Ru Ru Ru Ru Ru Ru Ru Ru Ru Ru Ru Ru Ru Ru Ru Ru Ru Ru Ru Ru Ru Ru Ru Ru Ru Ru Ru Ru Ru Ru Ru Ru Ru Ru Ru Ru Ru Ru Ru Ru Ru Ru Ru Ru Ru Ru Ru Ru Ru Ru Ru Ru Ru Ru Ru Ru Ru Ru Ru Ru Ru Ru Ru Ru Ru Ru Ru Ru Ru Ru Ru Ru Ru Ru Ru Ru Ru Zr", "lowest_form_A": [[-2.7, 10.18, 0.0], [-2.7, 7.59, 0.0], [-1.35, 12.03, 1.31], [-1.35, 9.3, 1.95], [-1.35, 9.3, 23.44], [-1.35, 12.03, 24.08], [0.0, 3.85, 0.0], [0.0, 1.26, 0.0], [1.35, 5.7, 1.31], [1.35, 2.97, 1.95], [1.35, 2.97, 23.44], [1.35, 5.7, 24.08], [0.0, 10.18, 0.0], [0.0, 7.59, 0.0], [1.35, 12.03, 1.31], [1.35, 9.3, 1.95], [1.35, 9.3, 23.44], [1.35, 12.03, 24.08], [2.7, 10.18, 0.0], [2.7, 7.59, 0.0], [4.06, 12.03, 1.31], [4.06, 9.3, 1.95], [4.06, 9.3, 23.44], [4.06, 12.03, 24.08], [-2.7, 7.3, 2.93], [-2.7, 11.06, 3.45], [-1.35, 9.06, 4.54], [-1.35, 6.48, 5.03], [-2.7, 10.78, 6.09], [-2.7, 8.19, 6.63], [-1.34, 12.52, 7.67], [-1.35, 9.93, 8.18], [-2.7, 7.93, 9.28], [-2.7, 11.68, 9.75], [-1.38, 9.64, 10.76], [-1.36, 7.0, 11.38], [-1.36, 7.0, 14.0], [-1.38, 9.65, 14.63], [-2.7, 11.68, 15.64], [-2.7, 7.93, 16.11], [-1.35, 9.93, 17.21], [-1.34, 12.52, 17.72], [-2.7, 8.19, 18.76], [-2.7, 10.78, 19.3], [-1.35, 6.47, 20.36], [-1.35, 9.06, 20.85], [-2.7, 11.05, 21.94], [-2.7, 7.3, 22.46], [0.0, 0.97, 2.92], [0.0, 4.72, 3.45], [1.35, 2.73, 4.54], [1.35, 0.14, 5.03], [-0.0, 4.46, 6.08], [0.0, 1.86, 6.63], [1.34, 6.19, 7.67], [1.35, 3.6, 8.18], [0.0, 1.59, 9.25], [0.01, 5.36, 9.82], [1.38, 3.31, 10.76], [1.37, 0.67, 11.38], [0.01, 2.5, 12.7], [-0.02, 5.08, 12.69], [1.37, 0.67, 14.0], [1.38, 3.31, 14.63], [0.01, 5.36, 15.57], [0.0, 1.59, 16.14], [1.35, 3.6, 17.21], [1.34, 6.19, 17.72], [0.0, 1.86, 18.76], [-0.0, 4.46, 19.3], [1.35, 0.14, 20.36], [1.35, 2.73, 20.85], [0.0, 4.72, 21.94], [0.0, 0.97, 22.46], [0.0, 7.3, 2.92], [0.0, 11.05, 3.45], [1.35, 9.07, 4.53], [1.35, 6.48, 5.03], [0.0, 10.8, 6.08], [0.0, 8.19, 6.63], [1.35, 12.51, 7.67], [1.36, 9.92, 8.17], [0.0, 7.92, 9.25], [-0.0, 11.69, 9.82], [1.37, 9.71, 10.74], [1.35, 7.02, 11.34], [0.0, 8.83, 12.7], [0.02, 11.41, 12.69], [1.35, 7.02, 14.04], [1.37, 9.71, 14.64], [-0.0, 11.69, 15.57], [0.0, 7.92, 16.14], [1.35, 9.92, 17.22], [1.35, 12.52, 17.72], [0.0, 8.19, 18.76], [0.0, 10.8, 19.3], [1.35, 6.48, 20.36], [1.35, 9.07, 20.86], [0.0, 11.06, 21.94], [0.0, 7.3, 22.46], [2.7, 7.3, 2.92], [2.7, 11.05, 3.45], [4.06, 9.07, 4.53], [4.06, 6.48, 5.03], [2.71, 10.79, 6.09], [2.71, 8.19, 6.63], [4.06, 12.51, 7.67], [4.06, 9.92, 8.17], [2.71, 7.91, 9.25], [2.71, 11.69, 9.79], [4.04, 9.71, 10.74], [4.07, 7.02, 11.34], [2.71, 8.82, 12.69], [2.71, 11.44, 12.69], [4.07, 7.02, 14.04], [4.04, 9.71, 14.64], [2.71, 11.69, 15.6], [2.71, 7.91, 16.13], [4.06, 9.92, 17.22], [4.06, 12.51, 17.72], [2.71, 8.19, 18.76], [2.7, 10.79, 19.3], [4.06, 6.48, 20.36], [4.06, 9.07, 20.86], [2.7, 11.05, 21.94], [2.7, 7.3, 22.46], [-2.7, 11.2, 12.69]], "top_of_the_easiest_route_A": [[-2.7, 10.18, 0.0], [-2.7, 7.59, 0.0], [-1.35, 12.03, 1.31], [-1.35, 9.3, 1.95], [-1.35, 9.3, 23.44], [-1.35, 12.03, 24.08], [0.0, 3.85, 0.0], [0.0, 1.26, 0.0], [1.35, 5.7, 1.31], [1.35, 2.97, 1.95], [1.35, 2.97, 23.44], [1.35, 5.7, 24.08], [0.0, 10.18, 0.0], [0.0, 7.59, 0.0], [1.35, 12.03, 1.31], [1.35, 9.3, 1.95], [1.35, 9.3, 23.44], [1.35, 12.03, 24.08], [2.7, 10.18, 0.0], [2.7, 7.59, 0.0], [4.06, 12.03, 1.31], [4.06, 9.3, 1.95], [4.06, 9.3, 23.44], [4.06, 12.03, 24.08], [-2.71, 7.3, 2.93], [-2.71, 11.05, 3.45], [-1.36, 9.06, 4.54], [-1.36, 6.47, 5.02], [-2.7, 10.79, 6.08], [-2.71, 8.19, 6.62], [-1.35, 12.5, 7.68], [-1.36, 9.95, 8.2], [-2.7, 7.93, 9.27], [-2.66, 11.61, 9.77], [-2.09, 9.09, 11.7], [-1.3, 6.8, 11.4], [-1.36, 7.03, 13.98], [-1.37, 9.66, 14.57], [-2.69, 11.68, 15.65], [-2.69, 7.94, 16.11], [-1.34, 9.94, 17.19], [-1.33, 12.53, 17.72], [-2.7, 8.2, 18.76], [-2.7, 10.79, 19.29], [-1.35, 6.48, 20.36], [-1.35, 9.07, 20.85], [-2.7, 11.06, 21.94], [-2.7, 7.3, 22.46], [0.0, 0.97, 2.92], [-0.0, 4.72, 3.44], [1.35, 2.73, 4.53], [1.35, 0.14, 5.04], [-0.01, 4.46, 6.07], [-0.01, 1.85, 6.62], [1.34, 6.2, 7.68], [1.35, 3.59, 8.14], [-0.01, 1.58, 9.23], [-0.02, 5.36, 9.75], [1.23, 3.38, 10.69], [1.39, 0.7, 11.4], [-0.03, 2.5, 12.7], [-0.02, 5.04, 12.78], [1.36, 0.67, 14.01], [1.4, 3.31, 14.6], [0.02, 5.36, 15.57], [0.02, 1.6, 16.15], [1.36, 3.61, 17.2], [1.35, 6.2, 17.72], [0.01, 1.87, 18.76], [0.01, 4.47, 19.31], [1.36, 0.15, 20.36], [1.36, 2.74, 20.85], [0.0, 4.72, 21.94], [0.0, 0.97, 22.46], [0.0, 7.3, 2.92], [-0.0, 11.05, 3.45], [1.35, 9.07, 4.53], [1.35, 6.46, 5.04], [-0.01, 10.79, 6.09], [-0.01, 8.19, 6.63], [1.35, 12.52, 7.7], [1.34, 9.91, 8.16], [-0.02, 7.94, 9.25], [-0.03, 11.67, 9.8], [1.35, 9.71, 10.73], [1.34, 7.04, 11.31], [0.12, 8.83, 12.68], [0.05, 11.41, 12.74], [1.34, 7.07, 14.07], [1.38, 9.7, 14.65], [0.0, 11.69, 15.57], [-0.01, 7.94, 16.15], [1.36, 9.93, 17.22], [1.36, 12.52, 17.71], [0.0, 8.2, 18.76], [0.0, 10.8, 19.31], [1.36, 6.48, 20.36], [1.36, 9.07, 20.86], [0.0, 11.06, 21.94], [0.0, 7.3, 22.46], [2.7, 7.3, 2.92], [2.7, 11.06, 3.44], [4.05, 9.06, 4.53], [4.05, 6.48, 5.02], [2.7, 10.79, 6.08], [2.7, 8.19, 6.62], [4.04, 12.52, 7.66], [4.04, 9.91, 8.16], [2.71, 7.89, 9.25], [2.71, 11.69, 9.77], [4.01, 9.7, 10.74], [4.1, 7.01, 11.33], [2.76, 8.81, 12.7], [2.7, 11.42, 12.74], [4.09, 7.06, 14.08], [4.06, 9.71, 14.66], [2.72, 11.7, 15.6], [2.71, 7.92, 16.16], [4.07, 9.93, 17.22], [4.07, 12.52, 17.71], [2.71, 8.2, 18.77], [2.71, 10.8, 19.3], [4.06, 6.48, 20.36], [4.06, 9.07, 20.86], [2.71, 11.06, 21.94], [2.71, 7.31, 22.47], [-2.73, 11.4, 12.73]]}, "run_times": ["search for forms and paths on the learned potential PET-MAD, 14 runs (95 to 128 atoms): 2 to 2,544 s each on 8 vCPUs (AMD EPYC, Intel Xeon).", "search for forms and paths on the learned potential PET-MAD, 2 runs (127 to 129 atoms): 1,671 to 4,330 s each on 16 vCPUs (Intel Xeon).", "force constants on the learned potential PET-MAD, from which DFT's optimiser starts, 11 runs (127 to 128 atoms): 38 to 189 s each on 8 vCPUs (AMD EPYC, Intel Xeon).", "r²SCAN relaxations of forms, paths and saddles in the DFT code, 13 runs (127 to 128 atoms): 15 to 106 s each on one H100.", "r²SCAN single point, with a search for lower electronic states, in the DFT code, 15 runs (127 to 128 atoms): 42 to 79 s each on one H100.", "PBEsol stresses of the perfect crystal, for its lattice, in the DFT code (2 atoms): 13 s on 16 vCPUs (AMD EPYC).", "PBEsol single point, with a search for lower electronic states, in the DFT code, 6 runs (127 to 128 atoms): 21 to 23 s each on one H100.", "RPBE stresses of the perfect crystal, for its lattice, in the DFT code (2 atoms): 13 s on 16 vCPUs (AMD EPYC).", "RPBE single point, with a search for lower electronic states, in the DFT code, 6 runs (127 to 128 atoms): 21 to 31 s each on one H100.", "r²SCAN single point, with a search for lower electronic states, in the DFT code (128 atoms): 682 s on 16 vCPUs (AMD EPYC).", "PBEsol single point, with a search for lower electronic states, in the DFT code (128 atoms): 284 s on 16 vCPUs (AMD EPYC).", "RPBE single point, with a search for lower electronic states, in the DFT code (128 atoms): 331 s on 16 vCPUs (AMD EPYC).", "r²SCAN relaxations of forms, paths and saddles in the DFT code, 8 runs (95 to 96 atoms): 235 to 656 s each on 8 vCPUs (AMD EPYC 9755).", "r²SCAN single point, with a search for lower electronic states, in the DFT code, 8 runs (95 to 96 atoms): 676 to 1,275 s each on 8 vCPUs (AMD EPYC, AMD EPYC 9755, Intel Xeon 6975P-C).", "PBEsol single point, with a search for lower electronic states, in the DFT code, 4 runs (95 to 96 atoms): 238 to 504 s each on 8 vCPUs (AMD EPYC, AMD EPYC 9755).", "RPBE single point, with a search for lower electronic states, in the DFT code, 4 runs (95 to 96 atoms): 251 to 564 s each on 8 vCPUs (AMD EPYC, AMD EPYC 9755)."]}